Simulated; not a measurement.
{"property": "how strain changes a point defect's energies", "host": "germanium", "formula": "Ge", "defect": "In on a site of Ge paired with S on a site of Ge", "symbol": "In_Ge–S_Ge", "method": "Plane-wave PAW DFT, in a supercell of 256 sites with one k-point away from Γ, Gaussian smearing of 0.01 eV and no symmetry, at 0 K and without vibrations, dispersion or spin–orbit coupling. Each charge starts from its own lowest site, structure and spin, which a search of many sites, rebonded shapes and random moves had found in r²SCAN and HSE06, without strain and with an older build. HSE06 relaxed the atoms to 0.005 eV/Å without strain, and to 0.01 at each strain of the series. DD-r²SCAN and r²SCAN each moved the atoms again, without strain. Each method has its own lattice and elastic constants, and its cutoff's middle is 390 eV in HSE06, 450 eV in DD-r²SCAN and 450 eV in r²SCAN. DD-r²SCAN is a dielectric-dependent global hybrid on r²SCAN, whose 5.8% of exact exchange is the inverse of r²SCAN's optical permittivity. Each relaxed cell was searched for lower electronic states, with an open shell's net spin held. A strained one starts from the unstrained structure and magnetic order, so another form may come lower under strain. Dipoles come from the stress less the perfect supercell's, averaged over the defect's own symmetry. Charged formation energies have Kumagai and Oba's correction, with r²SCAN's static permittivity and its slope in the strain. Their dipoles take the band edge's own slope, in place of the program's estimated offset.", "known_error": "Against measurements, and as a share of their mean size, HSE06 missed the volumes of 12 dopants in Si, Ge, GaAs and diamond by 20% on average, the pressure shifts of 16 levels in Si, Ge, GaAs and InP by 19%, and the traceless dipoles of 6 defects in Si and diamond by 26%, with every clear sign right. Most of those levels' shifts are largely the band's own. No other host was checked, and so no oxide or nitride.", "definitions": "Strain and stress are positive in tension. The conventional cell's a lies along x and its b in the plane of x and y, and tensors are listed as xx, yy, zz, yz, xz and xy. The elastic dipole is minus the formation energy's slope in the strain, with the atoms' chemical potentials fixed. The relaxation volume is that energy's slope in the pressure, where 1 Å³ is 6.24 meV/GPa. It's the crystal's change of volume at a fixed number of sites. An atom's listed neighbours are only its nearest, and may leave out bonds that are over about a tenth longer. A charged defect's values depend on where its electrons go, and have the Fermi level tied to the valence band's top unless they name the conduction band. Where a strain splits either edge, dipoles and slopes take its mean, while the series takes the highest valence state and the lowest conduction one. Germanium's gap and conduction edge are taken at L, as in the real crystal, though a method can put Γ lower. Under biaxial strain the crystal is a film on the named plane with a free face, and under uniaxial stress a bar along the named direction with free sides, both by linear elasticity. Slopes are for the printed orientation under each equivalent plane or direction. The series takes at each sign the one that lowers the energy most, as if the defect could turn. Each charge is oriented and turned by itself, so the difference of two charges' printed slopes needn't be a level's.", "notes": ["In this host relaxation volumes, and the slopes that follow from them, depend on the supercell's size. In r²SCAN a larger supercell changed 9 of 13 tested states' relaxation volumes in this host by 12 to 36%."], "host_crystal": {"space_group": "Fd-3m", "a_b_c_Å": {"HSE06": [5.686, 5.686, 5.686], "DD-r²SCAN": [5.667, 5.667, 5.667], "r²SCAN": [5.676, 5.676, 5.676]}, "volume_per_atom_Å3": {"HSE06": 22.98, "DD-r²SCAN": 22.75, "r²SCAN": 22.86}, "bulk_modulus_GPa": {"HSE06": 72, "DD-r²SCAN": 74, "r²SCAN": 72}, "elastic_constants_in_HSE06_GPa": {"C11": 128, "C12": 44, "C44": 68}, "band_gap_eV": {"HSE06": 0.74, "DD-r²SCAN": 0.67, "r²SCAN": 0.43}, "gap_under_pressure_meV_per_GPa": {"HSE06": 50.6, "DD-r²SCAN": 48.3, "r²SCAN": 46.5}, "dipole_to_add_per_unit_charge_for_the_conduction_band_in_HSE06_eV": [3.7, 3.7, 3.7, 0.0, 0.0, 0.0]}, "states": [{"charge": 1, "net_spin_μB": 0, "structure_in_HSE06": {"point_group_within_0.04_Å": "3m", "in_words": "One S has 3 Ge at 2.47 Å and 1 In at 2.71 Å, and lies 0.20 Å from a site of Ge, which in the perfect crystal has 4 neighbours at a mean 2.46 Å. One In has 3 Ge at 2.57 Å and 1 S at 2.71 Å, and lies on a site of Ge, which in the perfect crystal has 4 neighbours at a mean 2.46 Å.", "nearest_atoms_Å": ["S 0.78 0.78 0.78", "In -0.78 -0.78 -0.78", "Ge 2.14 -0.78 2.14", "Ge -0.78 2.14 2.14", "Ge 2.14 2.14 -0.78", "Ge 0.77 -2.23 -2.23", "Ge -2.23 0.77 -2.23", "Ge -2.23 -2.23 0.77"]}, "Bader_charges_and_volumes_in_HSE06": "S -0.88 e and 26.8 Å³; In +0.57 e and 24.5 Å³", "elastic_dipole_eV": {"HSE06": [5.0, 5.0, 5.0, -0.4, -0.4, -0.4], "DD-r²SCAN": [5.3, 5.3, 5.3, -0.5, -0.5, -0.5], "r²SCAN": [5.3, 5.3, 5.3, -0.5, -0.5, -0.5]}, "relaxation_volume_Å3": {"HSE06": 11.1, "DD-r²SCAN": 11.6, "r²SCAN": 11.9}, "relaxation_volume_with_the_Fermi_level_at_the_conduction_band_Å3": {"HSE06": 19.2, "DD-r²SCAN": 19.3, "r²SCAN": 19.3}, "slopes_of_the_formation_energy": {"meV_per_%_of_biaxial_strain": {"(0 0 1), (0 1 0), (1 0 0)": {"HSE06": -65, "DD-r²SCAN": -69, "r²SCAN": -69}}, "meV_per_%_of_strain_under_uniaxial_stress": {"[1 1 0], [0 1 1], [1 0 1]": {"HSE06": -28, "DD-r²SCAN": -29, "r²SCAN": -28}, "[1 -1 0], [1 0 -1], [0 1 -1]": {"HSE06": -36, "DD-r²SCAN": -39, "r²SCAN": -39}}}}, {"charge": 0, "net_spin_μB": 1, "structure_in_HSE06": {"point_group_within_0.04_Å": "3m", "in_words": "One S has 3 Ge at 2.49 Å and 1 In at 2.67 Å, and lies 0.24 Å from a site of Ge, which in the perfect crystal has 4 neighbours at a mean 2.46 Å. One In has 3 Ge at 2.58 Å and 1 S at 2.67 Å, and lies on a site of Ge, which in the perfect crystal has 4 neighbours at a mean 2.46 Å. The largest moments, in μB, are 0.10 on Ge, 0.10 on Ge and 0.10 on Ge.", "nearest_atoms_Å": ["S -0.77 -0.77 0.77", "In 0.77 0.77 -0.77", "Ge 0.85 -2.11 2.11", "Ge -2.11 0.85 2.11", "Ge -2.11 -2.11 -0.85", "Ge 2.25 -0.73 -2.25", "Ge -0.73 2.25 -2.25", "Ge 2.25 2.25 0.73"]}, "Bader_charges_and_volumes_in_HSE06": "S -0.84 e and 26.4 Å³; In +0.59 e and 24.2 Å³", "elastic_dipole_eV": {"HSE06": [6.3, 6.3, 6.3, 2.0, 2.0, -2.0], "DD-r²SCAN": [6.6, 6.6, 6.6, 2.2, 2.2, -2.2], "r²SCAN": [6.7, 6.7, 6.7, 2.2, 2.2, -2.2]}, "relaxation_volume_Å3": {"HSE06": 14.0, "DD-r²SCAN": 14.3, "r²SCAN": 14.9}, "slopes_of_the_formation_energy": {"meV_per_%_of_biaxial_strain": {"(0 0 1), (0 1 0), (1 0 0)": {"HSE06": -82, "DD-r²SCAN": -86, "r²SCAN": -87}}, "meV_per_%_of_strain_under_uniaxial_stress": {"[1 1 0], [1 0 -1], [0 1 -1]": {"HSE06": -19, "DD-r²SCAN": -19, "r²SCAN": -21}, "[1 -1 0], [0 1 1], [1 0 1]": {"HSE06": -61, "DD-r²SCAN": -65, "r²SCAN": -64}}}}, {"charge": -1, "net_spin_μB": 0, "structure_in_HSE06": {"point_group_within_0.04_Å": "m", "in_words": "One S has 2 Ge at 2.33 Å and 1 In at 2.58 Å, and lies 1.09 Å from a site of Ge, which in the perfect crystal has 4 neighbours at a mean 2.46 Å. One In has 3 Ge at 2.57 to 2.59 Å and 1 S at 2.58 Å, and lies on a site of Ge, which in the perfect crystal has 4 neighbours at a mean 2.46 Å. The host's other largest moves are Ge by 0.30 Å.", "nearest_atoms_Å": ["S -0.45 -1.13 0.45", "In 0.45 1.13 -0.45", "Ge -2.41 -1.90 -0.53", "Ge 0.53 -1.90 2.41", "Ge -1.10 2.58 -1.89", "Ge 1.89 2.58 1.10", "Ge 1.94 -0.38 -1.94", "Ge -2.19 0.99 2.19"]}, "Bader_charges_and_volumes_in_HSE06": "S -0.93 e and 25.0 Å³; In +0.62 e and 23.6 Å³", "elastic_dipole_eV": {"HSE06": [4.4, 7.9, 4.4, 4.8, -1.7, -4.8], "DD-r²SCAN": [4.8, 8.4, 4.8, 5.0, -1.8, -5.0], "r²SCAN": [4.9, 8.3, 4.9, 4.9, -1.7, -4.9]}, "relaxation_volume_Å3": {"HSE06": 12.3, "DD-r²SCAN": 13.1, "r²SCAN": 13.4}, "relaxation_volume_with_the_Fermi_level_at_the_conduction_band_Å3": {"HSE06": 4.2, "DD-r²SCAN": 5.3, "r²SCAN": 6.0}, "slopes_of_the_formation_energy": {"meV_per_%_of_biaxial_strain": {"(0 0 1), (1 0 0)": {"HSE06": -92, "DD-r²SCAN": -98, "r²SCAN": -98}, "(0 1 0)": {"HSE06": -32, "DD-r²SCAN": -38, "r²SCAN": -39}}, "meV_per_%_of_strain_under_uniaxial_stress": {"[1 1 0], [0 1 -1]": {"HSE06": 4, "DD-r²SCAN": 3, "r²SCAN": 2}, "[1 -1 0], [0 1 1]": {"HSE06": -95, "DD-r²SCAN": -99, "r²SCAN": -98}, "[1 0 -1]": {"HSE06": -33, "DD-r²SCAN": -37, "r²SCAN": -37}, "[1 0 1]": {"HSE06": 1, "DD-r²SCAN": -1, "r²SCAN": -2}}}}], "levels": [{"transition": "(+1/0)", "above_the_valence_band_eV": {"HSE06": 0.5, "DD-r²SCAN": 0.39, "r²SCAN": 0.23}, "growth_of_its_distance_from_the_valence_band_meV_per_GPa": {"HSE06": 18, "DD-r²SCAN": 17, "r²SCAN": 19}, "growth_of_its_distance_from_the_conduction_band_meV_per_GPa": {"HSE06": 33, "DD-r²SCAN": 31, "r²SCAN": 28}}, {"transition": "(0/-1)", "notes": ["In HSE06, DD-r²SCAN and r²SCAN it lies outside the gap."], "above_the_valence_band_eV": {"HSE06": 0.74, "DD-r²SCAN": 0.7, "r²SCAN": 0.61}, "growth_of_its_distance_from_the_valence_band_meV_per_GPa": {"HSE06": -10, "DD-r²SCAN": -8, "r²SCAN": -9}, "growth_of_its_distance_from_the_conduction_band_meV_per_GPa": {"HSE06": 61, "DD-r²SCAN": 56, "r²SCAN": 56}}], "agreement_of_the_methods": "Each of the defect's volumes and slopes has 3 methods. Of the 19 that aren't close to zero, they agree on every sign, and their range is a median 7% of the largest size. They agree on the order of the charges' volumes.", "series_in_HSE06": {"hydrostatic_pressure": {"volume_change_%": [-1.5, 0.0, 1.5], "pressure_GPa": [1.13, 0.0, -1.04], "band_gap_eV": [0.796, 0.74, 0.686], "charge_+1": {"change_in_formation_energy_meV": [75, 0, -74], "the_same_at_the_conduction_band_meV": [131, 0, -129], "mean_distance_from_S_to_its_3_nearest_Ge_Å": [2.46, 2.474, 2.489], "mean_distance_from_In_to_its_3_nearest_Ge_Å": [2.56, 2.571, 2.582]}, "charge_0": {"change_in_formation_energy_meV": [94, 0, -95], "mean_distance_from_S_to_its_3_nearest_Ge_Å": [2.477, 2.489, 2.502], "mean_distance_from_In_to_its_3_nearest_Ge_Å": [2.565, 2.576, 2.586]}, "charge_-1": {"change_in_formation_energy_meV": [81, 0, -86], "mean_distance_from_S_to_its_2_nearest_Ge_Å": [2.317, 2.325, 2.333], "mean_distance_from_In_to_its_3_nearest_Ge_Å": [2.566, 2.576, 2.586]}, "(+1/0)_above_the_valence_band_eV": [0.518, 0.499, 0.478], "(0/-1)_above_the_valence_band_eV": [0.731, 0.743, 0.753], "notes": ["At 0 and +1.5%, (0/-1) lies in the conduction band, so the charge -1 isn't stable in the gap there, though the supercell holds it."]}, "biaxial_strain_on_(0 0 1)_unless_another_is_named": {"strain_%": [-2.0, -1.0, 0.0, 1.0, 2.0], "stress_GPa": [-3.05, -1.47, 0.0, 1.36, 2.62], "volume_change_per_unit_strain": 1.3, "band_gap_eV": [0.715, 0.735, 0.74, 0.598, 0.45], "rise_of_the_valence_top_beyond_its_mean_slope_meV": [101, 48, 0, 91, 179], "what_spin–orbit_coupling_would_add_to_that_rise_meV": [1, 0, 0, -35, -54], "charge_+1": {"change_in_formation_energy_meV": [216, 110, 0, 22, 35], "the_same_at_the_conduction_band_meV": [191, 104, 0, -120, -256], "mean_distance_from_S_to_its_3_nearest_Ge_Å": [2.45, 2.462, 2.474, 2.487, 2.499], "mean_distance_from_In_to_its_3_nearest_Ge_Å": [2.552, 2.561, 2.571, 2.581, 2.591]}, "charge_0": {"change_in_formation_energy_meV": [111, 72, 0, -91, -196], "mean_distance_from_S_to_its_3_nearest_Ge_Å": [2.479, 2.478, 2.489, 2.5, 2.51], "mean_distance_from_In_to_its_3_nearest_Ge_Å": [2.56, 2.567, 2.576, 2.585, 2.595]}, "charge_-1": {"plane": ["(0 1 0)", "(0 1 0)", null, "(0 0 1)", "(0 0 1)"], "change_in_formation_energy_meV": [-94, -29, 0, -192, -397], "mean_distance_from_S_to_its_2_nearest_Ge_Å": [2.298, 2.312, 2.325, 2.329, 2.332], "mean_distance_from_In_to_its_3_nearest_Ge_Å": [2.574, 2.572, 2.576, 2.586, 2.595]}, "(+1/0)_above_the_valence_band_eV": [0.394, 0.461, 0.499, 0.386, 0.268], "(0/-1)_above_the_valence_band_eV": [0.539, 0.643, 0.743, 0.643, 0.543], "notes": ["At 0, +1% and +2%, (0/-1) lies in the conduction band, so the charge -1 isn't stable in the gap there, though the supercell holds it."]}, "uniaxial_stress_along_[1 1 0]_unless_another_is_named": {"strain_%": [-1.0, 0.0, 1.0], "stress_GPa": [-1.42, 0.0, 1.35], "volume_change_per_unit_strain": 0.64, "band_gap_eV": [0.639, 0.74, 0.616], "rise_of_the_valence_top_beyond_its_mean_slope_meV": [68, 0, 44], "what_spin–orbit_coupling_would_add_to_that_rise_meV": [-27, 0, -12], "charge_+1": {"direction": ["[1 1 0]", null, "[1 -1 0]"], "change_in_formation_energy_meV": [93, 0, 6], "the_same_at_the_conduction_band_meV": [-8, 0, -119], "mean_distance_from_S_to_its_3_nearest_Ge_Å": [2.471, 2.474, 2.484], "mean_distance_from_In_to_its_3_nearest_Ge_Å": [2.568, 2.571, 2.577]}, "charge_0": {"direction": ["[1 1 0]", null, "[1 -1 0]"], "change_in_formation_energy_meV": [13, 0, -73], "mean_distance_from_S_to_its_3_nearest_Ge_Å": [2.486, 2.489, 2.497], "mean_distance_from_In_to_its_3_nearest_Ge_Å": [2.573, 2.576, 2.582]}, "charge_-1": {"direction": ["[1 1 0]", null, "[1 -1 0]"], "change_in_formation_energy_meV": [-76, 0, -143], "mean_distance_from_S_to_its_2_nearest_Ge_Å": [2.321, 2.325, 2.325], "mean_distance_from_In_to_its_3_nearest_Ge_Å": [2.572, 2.576, 2.582]}, "(+1/0)_above_the_valence_band_eV": [0.419, 0.499, 0.421], "(0/-1)_above_the_valence_band_eV": [0.655, 0.743, 0.673], "notes": ["At -1%, 0 and +1%, (0/-1) lies in the conduction band, so the charge -1 isn't stable in the gap there, though the supercell holds it."]}}, "run_times": ["HSE06 relaxation and search for lower states of the perfect supercell, in the DFT code (256 atoms): 84 s on one H200.", "HSE06 relaxation and search for lower states, in the DFT code, 3 runs (256 atoms): 94 to 133 s each on one H100.", "HSE06 relaxations and searches for lower states under strain of the perfect supercell, in the DFT code, 5 runs (256 atoms): 146 to 286 s each on one H200.", "HSE06 relaxations and searches for lower states under strain, in the DFT code, 3 runs (256 atoms): 685 to 782 s each on one H100.", "DD-r²SCAN relaxation and search for lower states of the perfect supercell, in the DFT code (256 atoms): 108 s on one H200.", "DD-r²SCAN relaxation and search for lower states, in the DFT code, 3 runs (256 atoms): 108 to 159 s each on one H100.", "r²SCAN relaxation and search for lower states of the perfect supercell, in the DFT code (256 atoms): 252 s on 32 vCPUs (AMD EPYC).", "r²SCAN relaxation and search for lower states, in the DFT code, 3 runs (256 atoms): 411 to 1,446 s each on 32 vCPUs (AMD EPYC 9755, Intel Xeon 6975P-C)."]}